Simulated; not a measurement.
{"reaction": "MoO2Br2 + Si(OH)(CH3)(OSiH3)2 → MoO(OSi(CH3)(OSiH3)2)(OH)Br2", "site": "Si(OH)(CH3)(OSiH3)2 stands for a silanol beside a methyl. The surface is a low-k SiOCH.", "what": "Addition across Mo=O. It breaks H–O, and makes Mo–O and H–O.", "about": "In area-selective deposition, unwanted growth often starts at a few sites or flaws of the surface that should stay bare. This is one first reaction at such a site, of a precursor, a fragment of one, an inhibitor, a co-reactant or a by-product. The second reactant is a small molecule that stands for one site of a surface, and its other groups only cap the bonds that would go on into the solid. It's free in the gas, so it lacks the solid's stiffness, crowding and neighbouring sites, and a cap that bends round and binds can set a value or a trend. Each molecule is taken as a monomer, though some dimerise, as many of Al's do. The entropies and rates are those of two free molecules, so they don't give a chance of sticking to a surface. The reaction was listed by rule, so the same pair may react faster in another way, and its molecules may never have been made. A complex may be held by a cap, and needn't be the lowest. Formulas show which atoms were joined at the start, and no multiple bonds.", "method": {"program": "PySCF 2.15.1, in Gaussian basis sets with density fitting. Elements beyond Kr have scalar-relativistic core potentials, and lighter ones no relativity.", "search": "The learned potential OrbMol-v2 searched each molecule's shapes, conformers and spins. It sought the path from random guesses with the bonds half made, and by drawing the free molecules together, and followed each saddle down on both sides. Isomers of one complex are taken to interconvert freely.", "structures": "The lowest few forms of each molecule and the lowest path's saddles were relaxed in ωB97X-D3(BJ), in def2-TZVP with def2-SVP on C and H. So were that path's intermediates, and the reactants' complex and the deepest one where the potential binds them by over 34 kJ/mol, in one whole spin. That functional also gave the harmonic vibrations (by finite differences), the dipoles, the Mayer bond orders and the Hirshfeld charges, whose free atoms are spherical, spin-restricted Hartree–Fock ones.", "energies": "Single points on those structures in def2-TZVPD, with no counterpoise correction. ωB97M-V is the main method, and each molecule has the spin that is lowest in it. Open shells are unrestricted, and so is a singlet saddle, pair's complex or molecule with a partly filled d shell, where ωB97X-D3(BJ) finds that lower. Those states were tested for stability only in that functional, from which the others start. The d⁰ molecules of Cr, Ru and Os were tested too, unless a doubt says otherwise, but are taken as open shells only where all four functionals prefer that by 8 kJ/mol or more, since exact exchange favours it. Other singlet molecules are restricted and untested. r²SCAN has no exact exchange, and usually puts barriers too low. Spin–orbit coupling is left out, but for the levels of free O, OH and halogen atoms, which are from separate first-order PBE0 runs in our DFT code.", "thermal_terms": "Ideal gases at 1 bar, of rigid rotors with unscaled harmonic vibrations, each in one conformer. The entropy of modes under about 100 cm⁻¹ is damped by Grimme's formula. All the methods share these terms.", "rates": "Transition-state theory from the free reactants over each saddle, with Eckart's tunnelling. That is in series with their meeting, as hard spheres 5 Å across, and with the products' parting, by detailed balance with such a meeting (or for a single product, with its falling apart at kT/h). They're forward rates, in the limit of high pressure, with any complex in a steady state. An error of 10 kJ/mol changes one eightfold at 300 °C. The shared entropies' error can be tenfold too, and isn't in the spread."}, "known_errors": ["Against measurements on small molecules, ωB97M-V missed three of our five marks. Its reaction enthalpies are off by 7 kJ/mol on average (8%) in 27 cases with no transition metal, which passed, and by 20 (24%) in 14 with one, which missed. Its 16 rates of abstraction are off threefold on average, which passed. Its 12 other rates are off twentyfold, and their changes between like cases by 106%, which missed. The worst are its only two of transition metals: Ti(NMe2)4 with NH3 is ten million times too slow, for no known reason, and Fe(CO)4 with H2, which changes spin, 20,000 times too fast. Its 20 activation energies are off by 7 kJ/mol (42%), which missed. In that order CCSD(T), which lacks that Ti case, is off by 6%, 16%, elevenfold, eightfold and 21%. Four more cases have no calculated rate. Nearly all the rates are of silanes and germanes, and none is of Mo, W, Ru, Rh or Ir, nor of an exchange between centres, a silylation, an addition to an oxo or a transfer of O.", "In 47 random cases with a rate, most of them small, a separate search from other random starts gave one over ten times higher in 1 (2%), by 300,000 times, and over ten times lower in 2.", "DFT refines only the potential's lowest saddle for a stage, unless that fails. ", "No site's model was checked against a measurement on a surface. So a small difference between two sites may be chance."], "molecules": {"MoO2Br2": {"spin": "singlet", "charges_e": ["Mo +0.83"], "dipole_D": 1.25, "symmetry_number": 2}, "Si(OH)(CH3)(OSiH3)2": {"spin": "singlet", "reacting_bonds": ["H–O 0.96 Å, order 0.93"], "dipole_D": 0.54, "symmetry_number": 1}, "MoO(OSi(CH3)(OSiH3)2)(OH)Br2": {"spin": "singlet", "reacting_bonds": ["Mo–O 1.86 Å, order 1.01", "H–O 0.97 Å, order 0.91"], "charges_e": ["Mo +0.89"], "dipole_D": 3.82, "symmetry_number": 1}}, "the_parted_bond_in_the_product": "H–O 4.01 Å, order 0.00", "reaction_enthalpy_at_298_K_kJ_mol": {"ωB97M-V": -30.0, "PW6B95-D3(BJ)": -37.8, "PBE0-D3(BJ)": -30.5, "r²SCAN-D4": -30.9, "range": "7.8 kJ/mol, 24% of their mean size", "signs": "agree"}, "of_which_zero_point_kJ_mol": 6.5, "reaction_entropy_at_298_K_J_mol_K": -218.3, "ωB97M-V_reaction_free_energy_at_1_bar_kJ_mol": {"100 °C": 51.6, "200 °C": 73.4, "300 °C": 95.0, "400 °C": 116.3}, "paths": [{"whole_spin": "singlet", "tries": 224, "path": "The lowest found. A lower one may exist.", "stages": [{"saddle_between": "the reactants' complex and the product, by descents on the potential, whose saddle is like this one", "imaginary_mode_cm-1": "1352i", "enthalpy_over_the_free_reactants_at_298_K_kJ_mol": {"ωB97M-V": 61.5, "PW6B95-D3(BJ)": 49.7, "PBE0-D3(BJ)": 49.9, "r²SCAN-D4": 45.9, "range": "15.6 kJ/mol, 30% of their mean size", "signs": "agree"}, "of_which_zero_point_kJ_mol": -3.6, "entropy_at_298_K_J_mol_K": -220.8, "parting": ["H–O 1.28 Å, order 0.34"], "forming": ["Mo–O 2.11 Å, order 0.55", "H–O 1.16 Å, order 0.53"], "charge_on_the_first_reactants_atoms_e": 0.07, "structure_Å": "Mo 0.00 0.00 0.00; Br -0.42 1.61 -1.71; Br -0.43 -1.96 -1.41; O 1.19 0.85 1.02; O -1.37 0.00 0.90; C 1.57 -4.25 0.64; H 1.27 -4.38 1.69; H 0.69 -4.36 0.01; H 2.28 -5.06 0.40; Si 2.38 -2.62 0.41; O 1.41 -1.34 0.81; H 1.73 -0.16 1.17; O 2.92 -2.40 -1.12; Si 2.89 -1.15 -2.18; H 2.15 0.00 -1.58; H 4.27 -0.71 -2.45; H 2.22 -1.55 -3.44; O 3.68 -2.51 1.40; Si 5.02 -1.57 1.32; H 4.66 -0.26 0.71; H 5.54 -1.36 2.69; H 6.06 -2.22 0.48"}], "lowest_complexes_found": [{"what": "the reactants' complex", "enthalpy_over_the_free_reactants_at_298_K_kJ_mol": {"ωB97M-V": -46.7, "PW6B95-D3(BJ)": -50.1, "PBE0-D3(BJ)": -42.7, "r²SCAN-D4": -38.7, "range": "11.4 kJ/mol, 26% of their mean size", "signs": "agree"}, "entropy_at_298_K_J_mol_K": -203.3, "parting": ["H–O 0.97 Å, order 0.90"], "forming": ["Mo–O 2.40 Å, order 0.23", "H–O 3.37 Å, order 0.00"], "charge_on_the_first_reactants_atoms_e": -0.04}]}], "rates": {"°C": [100, 200, 300, 400], "log10_rate_constant_cm3_per_molecule_and_s": {"ωB97M-V": [-26.0, -24.3, -23.2, -22.3], "PW6B95-D3(BJ)": [-24.4, -23.0, -22.1, -21.4], "PBE0-D3(BJ)": [-24.4, -23.1, -22.1, -21.4], "r²SCAN-D4": [-23.9, -22.6, -21.8, -21.1], "range": [2.1, 1.7, 1.4, 1.2]}, "ωB97M-V_log10_chance_per_collision": [-16.4, -14.7, -13.6, -12.8], "ωB97M-V_limited_at_300_°C_by": "a saddle", "ωB97M-V_tunnelling_factor_at_the_highest_saddle": [4.0, 2.2, 1.7, 1.5]}, "doubts": ["Some of these results are doubtful; see the notes after them."], "notes_on_the_results": {"doubts": ["In the product the new group has bent back and binds the metal again (Mo–O 2.71 Å, order 0.13), which lowers its enthalpy and entropy. A surface may not allow that, unless it's by a neighbouring group of the site itself."]}, "run_times": ["search over shapes, conformers and spins, with the learned potential OrbMol-v2, 3 runs (5 to 22 atoms): 17 to 134 s each on 4 vCPUs (AMD EPYC, Intel Xeon).", "ωB97X-D3(BJ) relaxations and vibrations, and single points in four functionals, in PySCF, 2 runs (5 to 17 atoms): 280 to 1,464 s each on 8 vCPUs (AMD EPYC).", "ωB97X-D3(BJ) relaxations and vibrations, and single points in four functionals, in PySCF (22 atoms): 7,328 s on 32 vCPUs (Intel Xeon).", "search for a reaction's path, with the learned potential OrbMol-v2, 2 runs (22 atoms): 621 to 773 s each on 16 vCPUs (AMD EPYC).", "ωB97X-D3(BJ) saddle search and vibrations, and single points in four functionals, in PySCF (22 atoms): 2,566 s on 32 vCPUs (AMD EPYC).", "ωB97X-D3(BJ) relaxation of a complex, its vibrations, and single points in four functionals, in PySCF (22 atoms): 3,083 s on 32 vCPUs (AMD EPYC)."]}